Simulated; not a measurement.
{"material": "Fm-3m ZrO₂(111) on Immm Sr₂PdO₃(001)", "family": "junctions of semiconductors and insulators", "design": {"substrate": "Sr2PdO3", "film": "ZrO2 Fm-3m", "fit": 1}, "method": "One abrupt interface between two stoichiometric slabs in vacuum, at 0 K, with the film strained to the substrate. Indices are on the axes of each space group's standard setting. Each crystal was relaxed beforehand in r²SCAN+rVV10 in VASP. The learned potential PET-MAD ranked its faces and endings, and with D3 chose the arrangement, and but for magnetic metals and some other magnets set the film's thinning and inner displacements and each slab's far face, which DFT holds as they are. r²SCAN+rVV10 in our DFT code (PAW, 480 eV, dipole correction) relaxed up to 6 Å on each side of the interface, and the same atoms of each slab alone, for up to three pairs of endings. The values are those of the pair with the highest work of separation less the cost of its two cuts, which is the potential's less what the bare slabs gain in DFT. Band edges are those of the unstrained bulk crystals in HSE06, plus any spin–orbit shift from r²SCAN in VASP, lined up by the atoms' potentials in each slab's middle, and followed to the interface along any field there.", "check_against_measurements": {"summary": "The valence offsets were compared with published measurements on 103 pairs, whatever face was measured, and the conduction offsets on 40, many of them derived from measured gaps. They were 0.91 and 0.93 eV off (root mean square). Half of the valence offsets were within 0.38 eV, but 19 missed by over 1 eV, and the worst by 3.9 eV. Sorted afterwards, those with a face that is said to be made neutral by a partly filled plane, or with a warning of a field, did no better than predicting no change, and those with a gap of over 6 eV were about 1.2 eV off. The work and the dipole are unchecked. About a fifth of the library was added after this comparison: most of its magnets, ordered alloys and semimetals, every crystal of over 24 atoms, and those with Pr, Nd or a noble gas.", "properties": {"valence offset": {"bar": "missed, with a mean error in a change of 0.92 eV, against a bar of 0.35 and 1.76 for predicting no change", "least_change_taken_as_resolved": "0.95 eV"}, "conduction offset": {"bar": "missed, with a mean error in a change of 0.70 eV, against a bar of 0.35 and 1.42 for predicting no change", "least_change_taken_as_resolved": "0.95 eV"}}}, "known_limit": "Our DFT code often warns that a k-mesh, which is shifted off Γ, lacks the crystal's symmetry. For 107 bulk crystals with that warning, the HSE06 gaps were within 0.1 eV of VASP's. Its effect on the slabs is untested.", "warnings": ["Nothing tests how far the two crystals would react in time, or whether this interface could be grown. Other faces, endings or oxygen contents can give very different values."], "substrate": {"formula": "Sr2PdO3", "space_group": "Immm", "lattice_lengths_A": [3.518, 3.992, 12.779], "face": "(001)", "cells_in_the_ending": 1, "outer_planes_before_relaxing": "SrO, PdO at 2.0 Å", "on_the_relaxed_bare_face": "each element's outermost atom lies at a depth of 0.0 Å for O, 0.2 Å for Sr and 2.0 Å for Pd", "hse06_gap_eV": 2.03, "r2scan_rvv10_gap_without_spin_orbit_coupling_eV": 0.57, "spin_orbit_coupling_included": true, "bare_ionisation_energy_eV": 3.9, "bare_electron_affinity_eV": 1.87}, "film": {"formula": "ZrO2", "space_group": "Fm-3m", "lattice_lengths_A": [5.081, 5.081, 5.081], "face": "(111)", "cells_in_the_ending": 1, "outer_planes_before_relaxing": "O, Zr at 0.7 Å, O at 1.5 Å, O at 2.9 Å", "on_the_relaxed_bare_face": "each element's outermost atom lies at a depth of 0.0 Å for O and 0.8 Å for Zr", "note": "The lattice lengths are the unstrained crystal's, and the bare levels the strained film's.", "hse06_gap_eV": 5.0, "r2scan_rvv10_gap_without_spin_orbit_coupling_eV": 3.89, "spin_orbit_coupling_included": true, "bare_ionisation_energy_eV": 8.04, "bare_electron_affinity_eV": 3.05}, "fit": "4 cells of ZrO₂(111) on 3 of Sr₂PdO₃(001), with [10-1] along [100], in 42.1 Å² and 156 atoms; the film is strained by −2.1% and −3.8% in the plane and +3.5% along its normal", "values": {"valence_offset_eV": -1.84, "conduction_offset_eV": 1.13, "work_of_separation_J_per_m2": 0.99, "shortest_distance_across_A": 2.0, "interface_dipole_eV": 2.3, "alignment": "straddling (type I), with the lower conduction edge in Sr₂PdO₃ and the higher valence edge in Sr₂PdO₃"}, "standard_errors": {}, "definitions": {"valence_offset_eV": "The film's valence edge less the substrate's.", "conduction_offset_eV": "The film's conduction edge less the substrate's.", "work_of_separation_J_per_m2": "The energy to part the interface into two relaxed slabs, with the film still strained.", "shortest_distance_across_A": "The shortest distance between an atom of the substrate and one of the film.", "interface_dipole_eV": "How far joining raises the film's levels against the substrate's, from where a common vacuum level puts them."}, "search": ["the learned potential PET-MAD, with D3's dispersion, relaxed 32 placings, and has a work of separation of 0.83 J/m² for this one", "Sr₂PdO₃ ends, before relaxing and in one cell of its face, in SrO, PdO at 2.0 Å", "ZrO₂ ends, before relaxing and in one cell of its face, in O, Zr at 0.7 Å, O at 1.5 Å, O at 2.9 Å"], "other_endings": [], "bonding": "shortest distance across 2.00 Å (Zr–O, the film's atom first); contacts within 1.17 times their covalent radii and 0.7 Å of both atoms' shortest: Zr–O 2.4 per nm² at 2.00 Å, O–Sr 7.1 per nm² at 2.45–2.75 Å", "structure": {"cell_A": [[3.518, 0.0, 0.0], [0.0, 11.977, 0.0], [0.0, 0.0, 60.48]], "symbols": "O Sr Pd O Sr O O Sr Pd O Sr O O Sr Pd O Sr O O Sr Pd O Sr O O Sr Pd O Sr O O Sr Pd O Sr O O Sr Pd O Sr O O Sr Pd O Sr O O Sr Pd O Sr O O Sr Pd O Sr O O Sr Pd O Sr O O Sr Pd O Sr O O Zr O O Zr O O Zr O O Zr O O Zr O O Zr O O Zr O O Zr O O Zr O O Zr O O Zr O O Zr O O Zr O O Zr O O Zr O O Zr O O Zr O O Zr O O Zr O O Zr O O Zr O O Zr O O Zr O O Zr O O Zr O O Zr O O Zr O O Zr O", "substrate_atoms": 72, "positions_from_the_learned_potential_A": [[1.76, 2.0, 7.39], [3.52, 11.98, 7.53], [1.76, 1.99, 9.43], [1.75, 3.99, 9.35], [3.52, 3.99, 11.3], [1.76, 1.99, 11.48], [0.0, 3.99, 13.76], [1.76, 2.0, 13.93], [0.0, 3.99, 15.81], [0.0, 2.0, 15.81], [1.76, 2.0, 17.69], [0.0, 3.99, 17.86], [1.76, 2.0, 20.15], [3.52, 0.0, 20.32], [1.76, 2.0, 22.2], [1.76, 3.99, 22.2], [0.0, 3.99, 24.08], [1.76, 2.0, 24.25], [3.48, 11.96, 26.53], [1.82, 1.99, 26.72], [3.49, 0.0, 28.6], [0.21, 2.0, 28.63], [1.78, 2.01, 30.59], [0.02, 0.04, 30.59], [1.76, 5.99, 7.39], [3.52, 3.99, 7.53], [1.76, 5.99, 9.43], [1.75, 7.98, 9.35], [3.52, 7.98, 11.3], [1.76, 5.99, 11.48], [0.0, 7.98, 13.76], [1.76, 5.99, 13.93], [0.0, 7.98, 15.81], [0.0, 5.99, 15.81], [1.76, 5.99, 17.69], [0.0, 7.98, 17.86], [1.76, 5.99, 20.15], [3.52, 3.99, 20.32], [1.76, 5.99, 22.2], [1.76, 7.98, 22.2], [0.0, 7.98, 24.08], [1.76, 5.99, 24.25], [0.02, 3.98, 26.52], [1.81, 5.99, 26.71], [3.51, 3.99, 28.58], [0.17, 5.99, 28.57], [1.83, 5.98, 30.53], [3.47, 4.01, 30.57], [1.76, 9.98, 7.39], [3.52, 7.98, 7.53], [1.76, 9.98, 9.43], [1.75, 11.98, 9.35], [3.52, 11.98, 11.3], [1.76, 9.98, 11.48], [0.0, 11.98, 13.76], [1.76, 9.98, 13.93], [0.0, 11.98, 15.81], [0.0, 9.98, 15.81], [1.76, 9.98, 17.69], [0.0, 11.98, 17.86], [1.76, 9.98, 20.15], [3.52, 7.98, 20.32], [1.76, 9.98, 22.2], [1.76, 11.98, 22.2], [0.0, 11.98, 24.08], [1.76, 9.98, 24.25], [3.49, 8.02, 26.53], [1.67, 9.99, 26.73], [3.47, 7.99, 28.59], [3.22, 9.98, 28.72], [1.54, 9.95, 30.6], [3.46, 7.94, 30.58], [0.76, 11.01, 53.09], [0.76, 1.01, 52.24], [2.52, 0.03, 51.45], [0.76, 1.0, 50.03], [2.52, 0.01, 49.24], [0.76, 10.99, 48.46], [2.52, 11.96, 46.99], [0.76, 10.97, 46.21], [0.76, 1.0, 45.43], [0.76, 10.96, 43.96], [0.76, 0.99, 43.18], [2.52, 11.97, 42.4], [0.76, 0.98, 40.92], [2.52, 11.97, 40.14], [0.76, 10.98, 39.36], [2.52, 11.96, 37.87], [0.76, 10.96, 37.17], [0.77, 0.99, 36.33], [0.76, 10.93, 34.95], [0.77, 0.94, 34.17], [2.49, 11.9, 33.32], [2.52, 8.02, 53.09], [2.52, 10.0, 52.24], [0.76, 9.01, 51.45], [2.52, 9.99, 50.03], [0.76, 8.99, 49.24], [2.52, 8.0, 48.46], [0.76, 8.97, 46.99], [2.52, 7.98, 46.21], [2.52, 9.98, 45.43], [2.52, 7.97, 43.96], [2.52, 9.97, 43.18], [0.76, 8.98, 42.4], [2.52, 9.97, 40.92], [0.76, 8.97, 40.14], [2.52, 7.98, 39.36], [0.76, 8.93, 37.87], [2.52, 7.94, 37.15], [2.52, 9.94, 36.35], [2.52, 7.92, 34.86], [2.53, 9.96, 34.23], [0.8, 9.01, 33.26], [0.76, 5.02, 53.09], [0.76, 7.0, 52.24], [2.52, 6.02, 51.45], [0.76, 6.99, 50.03], [2.52, 6.0, 49.24], [0.76, 5.0, 48.46], [2.52, 5.97, 46.99], [0.76, 4.98, 46.21], [0.76, 6.98, 45.43], [0.76, 4.97, 43.96], [0.76, 6.98, 43.18], [2.52, 5.99, 42.4], [0.76, 6.97, 40.92], [2.52, 5.98, 40.14], [0.76, 4.99, 39.36], [2.52, 5.96, 37.87], [0.75, 4.96, 37.14], [0.76, 6.94, 36.28], [0.74, 4.91, 34.77], [0.76, 6.98, 34.11], [2.47, 5.97, 33.16], [2.52, 2.03, 53.09], [2.52, 4.01, 52.24], [0.76, 3.03, 51.45], [2.52, 4.0, 50.03], [0.76, 3.0, 49.24], [2.52, 2.01, 48.46], [0.76, 2.98, 46.99], [2.52, 1.99, 46.21], [2.52, 3.99, 45.43], [2.52, 1.98, 43.96], [2.52, 3.98, 43.18], [0.76, 2.99, 42.4], [2.52, 3.98, 40.92], [0.76, 2.99, 40.14], [2.52, 1.99, 39.36], [0.76, 2.98, 37.85], [2.52, 1.98, 37.13], [2.5, 4.01, 36.28], [2.54, 1.98, 34.89], [2.48, 3.95, 34.09], [0.84, 2.83, 33.16]], "relaxed_positions_A": [[1.76, 2.0, 7.39], [3.52, 11.98, 7.53], [1.76, 1.99, 9.43], [1.75, 3.99, 9.35], [3.52, 3.99, 11.3], [1.76, 1.99, 11.48], [0.0, 3.99, 13.76], [1.76, 2.0, 13.93], [0.0, 3.99, 15.81], [0.0, 2.0, 15.81], [1.76, 2.0, 17.69], [0.0, 3.99, 17.86], [1.76, 2.0, 20.15], [3.52, 0.0, 20.32], [1.76, 2.0, 22.2], [1.76, 3.99, 22.2], [0.0, 3.99, 24.08], [1.76, 2.0, 24.25], [3.51, 12.06, 26.48], [1.8, 1.97, 26.75], [3.58, -0.02, 28.54], [0.29, 1.99, 28.81], [2.0, 1.63, 30.59], [0.15, -0.17, 30.52], [1.76, 5.99, 7.39], [3.52, 3.99, 7.53], [1.76, 5.99, 9.43], [1.75, 7.98, 9.35], [3.52, 7.98, 11.3], [1.76, 5.99, 11.48], [0.0, 7.98, 13.76], [1.76, 5.99, 13.93], [0.0, 7.98, 15.81], [0.0, 5.99, 15.81], [1.76, 5.99, 17.69], [0.0, 7.98, 17.86], [1.76, 5.99, 20.15], [3.52, 3.99, 20.32], [1.76, 5.99, 22.2], [1.76, 7.98, 22.2], [0.0, 7.98, 24.08], [1.76, 5.99, 24.25], [0.01, 3.95, 26.69], [1.73, 6.0, 26.75], [3.42, 3.97, 28.73], [-0.03, 5.98, 28.69], [1.74, 6.26, 30.5], [2.99, 4.11, 31.04], [1.76, 9.98, 7.39], [3.52, 7.98, 7.53], [1.76, 9.98, 9.43], [1.75, 11.98, 9.35], [3.52, 11.98, 11.3], [1.76, 9.98, 11.48], [0.0, 11.98, 13.76], [1.76, 9.98, 13.93], [0.0, 11.98, 15.81], [0.0, 9.98, 15.81], [1.76, 9.98, 17.69], [0.0, 11.98, 17.86], [1.76, 9.98, 20.15], [3.52, 7.98, 20.32], [1.76, 9.98, 22.2], [1.76, 11.98, 22.2], [0.0, 11.98, 24.08], [1.76, 9.98, 24.25], [3.48, 7.93, 26.46], [1.62, 9.98, 26.65], [3.48, 8.01, 28.5], [3.25, 9.99, 28.44], [1.73, 9.91, 30.56], [3.49, 8.08, 30.49], [1.04, 11.1, 53.0], [1.04, 1.1, 52.15], [2.8, 0.12, 51.37], [1.04, 1.09, 49.94], [2.8, 0.1, 49.16], [1.04, 11.08, 48.38], [2.8, 12.05, 46.91], [1.04, 11.06, 46.13], [1.04, 1.09, 45.35], [1.04, 11.06, 43.87], [1.04, 1.08, 43.1], [2.8, 12.07, 42.32], [1.04, 1.07, 40.84], [2.8, 12.06, 40.06], [1.04, 11.07, 39.28], [2.79, 12.08, 37.77], [1.03, 11.07, 37.04], [1.04, 1.08, 36.16], [1.03, 10.97, 34.83], [1.0, 1.04, 34.03], [2.75, 11.97, 33.2], [2.8, 8.11, 53.0], [2.8, 10.09, 52.15], [1.04, 9.11, 51.37], [2.8, 10.08, 49.94], [1.04, 9.08, 49.16], [2.8, 8.09, 48.38], [1.04, 9.06, 46.91], [2.8, 8.07, 46.13], [2.8, 10.07, 45.35], [2.8, 8.06, 43.87], [2.8, 10.06, 43.1], [1.04, 9.07, 42.32], [2.8, 10.06, 40.84], [1.04, 9.07, 40.06], [2.8, 8.07, 39.28], [1.03, 8.92, 37.69], [2.8, 7.99, 36.95], [2.79, 10.06, 36.28], [2.82, 8.03, 34.8], [2.79, 10.03, 34.11], [1.1, 9.07, 33.1], [1.04, 5.11, 53.0], [1.04, 7.09, 52.15], [2.8, 6.11, 51.37], [1.04, 7.08, 49.94], [2.8, 6.09, 49.16], [1.04, 5.09, 48.38], [2.8, 6.06, 46.91], [1.04, 5.07, 46.13], [1.04, 7.08, 45.35], [1.04, 5.07, 43.87], [1.04, 7.07, 43.1], [2.8, 6.08, 42.32], [1.04, 7.06, 40.84], [2.8, 6.07, 40.06], [1.04, 5.08, 39.28], [2.8, 6.12, 37.88], [1.04, 5.01, 37.14], [1.05, 6.78, 36.04], [1.09, 4.83, 33.91], [1.05, 6.98, 33.92], [2.82, 6.34, 32.86], [2.8, 2.12, 53.0], [2.8, 4.1, 52.15], [1.04, 3.12, 51.37], [2.8, 4.09, 49.94], [1.04, 3.09, 49.16], [2.8, 2.1, 48.38], [1.04, 3.07, 46.91], [2.8, 2.08, 46.13], [2.8, 4.08, 45.35], [2.8, 2.07, 43.87], [2.8, 4.08, 43.1], [1.04, 3.08, 42.32], [2.8, 4.07, 40.84], [1.04, 3.08, 40.06], [2.8, 2.08, 39.28], [1.04, 3.0, 37.76], [2.8, 2.16, 36.85], [2.8, 4.2, 36.32], [2.8, 2.21, 34.66], [2.9, 4.01, 33.03], [1.06, 2.54, 32.66]], "largest_force_eV_per_A": 0.029}, "notes_on_the_results": {"warnings": ["In the slab of ZrO₂, the elements' potentials have shifted from the bulk's by amounts that differ by 0.26 eV, and their mean places its edges."]}, "run_times": ["structure search with the learned potential PET-MAD and D3 (156 atoms): 266 s on 16 vCPUs (Intel Xeon).", "r²SCAN+rVV10 potentials and edges of a bulk crystal in our DFT code, 2 runs (3 to 6 atoms): 3 to 5 s each on 16 vCPUs (AMD EPYC).", "HSE06 band edges of a bulk crystal in our DFT code, 2 runs (3 to 6 atoms): 7 to 12 s each on 16 vCPUs (AMD EPYC, Intel Xeon).", "r²SCAN+rVV10 relaxation of a slab in our DFT code, 4 runs (72 to 156 atoms): 68 to 1,911 s each on 16 vCPUs (AMD EPYC).", "r²SCAN+rVV10 single point of a slab in our DFT code, 3 runs (72 to 156 atoms): 42 to 246 s each on 16 vCPUs (AMD EPYC, Intel Xeon)."]}